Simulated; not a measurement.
{"formula": "PtVSe5", "space_group": "Cmcm", "property": "orbital make-up of the electronic states", "method": {"name": "r²SCAN+rVV10, with Löwdin's projections of the states", "program": "our DFT code", "known_error": "In our tests on 61 crystals, our DFT code and VASP agreed within 0.05 eV on a centre and 1 point on a share nine times in ten, but another choice of orbitals often changes a share by 10 to 60% of itself, and typically moves a centre by 0.1 eV, or by 0.3 for an early metal's d and 0.7 for a metal's p."}, "notes": ["Our DFT code projects the states on free atoms' orbitals, made orthogonal by Löwdin's method, and our own script averages over energy, so counts and shares are approximate.", "A shell's centre is the mean energy of the middle 80% of its filled states, over all its element's atoms, and its marks are the means around their 10% and 90% points. Its count includes its share of the bonds, so a formally empty shell has one too.", "Energies are from the Fermi level, and states are counted down to −12 eV, or −17 for V 3d and Se 4p. A shell may have gaps between its marks, so its centre is a mean and needn't be a level. Weight in a distant band can pull a mark far out, and the centre too.", "Densities of states are of both spins, and are converged to about 5%, except beside narrow peaks and in dips. Those at the Fermi level are averaged over about 0.1 eV, so beside a steep edge they take in its tail.", "The rest of the states lies in shells that aren't named, such as most elements' outer s, or in no orbital, as between the atoms. Most metals' empty p shells aren't projected on, so their neighbours' counts and shares take in part of that weight.", "These states are calculated without spin–orbit coupling, which would split Pt 5d and Se 4p."], "structure": {"cell": {"a": 3.41, "b": 12.367, "c": 14.184}, "sites": [["Pt", "4a", 0, 0, 0], ["V", "4c", 0, 0.4922, 0.25], ["Se", "4c", 0, 0.8426, 0.25], ["Se", "8f", 0, 0.0999, 0.1521], ["Se", "8f", 0, 0.3885, 0.085]], "relaxed_in": "r²SCAN+rVV10", "starting_structure": "a guess, made by putting other elements into a structure that a learned potential had relaxed, and scaling its cell"}, "values": {"filled_shells": {"Pt 5d": {"electrons_per_atom": 8.5, "centre_eV": -3.97, "lower_mark_eV": -6.0, "upper_mark_eV": -1.6}, "V 3d": {"electrons_per_atom": 3.8, "centre_eV": -2.35, "lower_mark_eV": -6.3, "upper_mark_eV": -0.9}, "Se 4p": {"electrons_per_atom": 4.2, "centre_eV": -3.39, "lower_mark_eV": -6.2, "upper_mark_eV": -1.0}}, "states_at_the_fermi_level_per_eV_per_atom": 0.21, "mean_states_per_eV_per_atom_in_ranges_from_the_fermi_level": {"−1.5 to 0 eV": 0.58, "−0.3 to 0 eV": 0.24, "0 to 0.3 eV": 0.19, "0 to 1.5 eV": 0.43}, "shares_at_the_fermi_level_percent": {"Se 4p": 71, "V 3d": 13, "Pt 5d": 9, "the rest": 6}, "states_at_the_fermi_level_per_eV_per_atom_of_its_element": {"Pt 5d": 0.13, "V 3d": 0.2, "Se 4p": 0.21}}, "ground_state": {"method": "r²SCAN+rVV10", "program": "our DFT code", "energy_above_hull_meV_per_atom": 96, "magnetic_order": "none"}, "notes_on_the_results": {"notes": ["Within 1.5 eV of the Fermi level the density of states, per eV and atom and averaged over about 0.1 eV, is highest (1.04) at the lower end of that range. Within 1.5 eV of the Fermi level it is lowest (0.17) at +0.15 eV."]}, "run_times": {"this_property": ["Our DFT code, r²SCAN+rVV10 single point with density of states (14 atoms, 363 k-points, 2,000-point k-mesh for the density of states): 51 s on 16 vCPUs (AMD EPYC)."]}}